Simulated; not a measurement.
{"material": "Cmcm LaRh(001) on P6₃/mmc Zr₂N₂S(0001)", "family": "metals on semiconductors and insulators", "design": {"substrate": "Zr2N2S", "film": "LaRh", "fit": 1}, "method": "One abrupt interface between two stoichiometric slabs in vacuum, at 0 K, with the film strained to the substrate. Indices are on the axes of each space group's standard setting. Each crystal was relaxed beforehand in r²SCAN+rVV10 in VASP. The learned potential PET-MAD ranked its faces and endings, and with D3 chose the arrangement, and but for magnetic metals and some other magnets set the film's thinning and inner displacements and each slab's far face, which DFT holds as they are. r²SCAN+rVV10 in our DFT code (PAW, 480 eV, dipole correction) relaxed up to 6 Å on each side of the interface, and the same atoms of each slab alone, for up to three pairs of endings. The values are those of the pair with the highest work of separation less the cost of its two cuts, which is the potential's less what the bare slabs gain in DFT. Band edges are those of the unstrained bulk crystals in HSE06, plus any spin–orbit shift from r²SCAN in VASP, lined up by the atoms' potentials in each slab's middle, and followed to the interface along any field there.", "check_against_measurements": {"summary": "The barriers were compared with published measurements on 249 pairs, whatever face was measured and with a pair's two barriers related by its measured gap, and were 0.45 eV off for electrons and 0.53 for holes (root mean square), with the largest misses on wide gaps. Their differences between two substrates under one metal beat predicting none, though for electrons only narrowly without the gaps of over 5 eV, but those between two metals on one substrate didn't: they were 0.44 eV off against 0.38, though 70% of those measured at 0.2 eV or more had the right sign. The works were compared with those of 62 pairs, mostly from liquid drops on ceramics or glass and then raised by 28% (the median by which the solid metals' calculated surface energies exceed their liquids' measured surface tensions), and were 0.76 J/m² too high on average, most of all on nitrides, SiC and diamond, and their differences were worse than predicting none (1.04 against 0.54 J/m²). The dipole is unchecked. Where two metals' barriers were calculated to differ by 0.65 eV or more, the measured difference was typically a third of that, so a ranking of metals is the calculation's, and may not hold in real contacts. The 25 electron barriers that were calculated at 0.6 eV or less, with 1.5 eV or more for holes, were 0.5 eV too low on average. About a fifth of the library was added after this comparison: most of its magnets, ordered alloys and semimetals, every crystal of over 24 atoms, and those with Pr, Nd or a noble gas. Eleven electron barriers with those metals, seven of them Cr's, were then 0.77 eV off, or 0.43 without Cr on BN, which was 2.2 eV too low. Three more were stopped unfinished.", "properties": {"electron barrier": {"bar": "missed, with an error in a change of substrate of 0.63 eV, against a bar of 0.40 and 1.31 for predicting no change", "least_change_taken_as_resolved": "0.65 eV"}, "hole barrier": {"bar": "missed, with an error in a change of substrate of 0.80 eV, against a bar of 0.40 and 1.71 for predicting no change", "least_change_taken_as_resolved": "0.8 eV"}}, "failed": {"a barrier's change between two metals on one substrate": "an error of 0.44 eV, against a bar of 0.40 and 0.38 for predicting no change", "work of separation": "an error in a change of 1.04 J/m², against a bar of 0.45 and 0.54 for predicting no change"}}, "known_limit": "Against measurements of liquid metals on crystals with a gap, this method's works of separation did worse than predicting no change. They are those of ideal, clean faces, and can be many times the measured ones, above all on diamond, SiC and nitrides.", "warnings": ["Nothing tests how far the two crystals would react in time, or whether this interface could be grown. Other faces, endings or oxygen contents can give very different values."], "caution": "Some of these results are doubtful; see the notes after them.", "substrate": {"formula": "Zr2N2S", "space_group": "P6_3/mmc", "lattice_lengths_A": [3.612, 3.612, 12.842], "face": "(0001)", "cells_in_the_ending": 1, "outer_planes_before_relaxing": "N, Zr at 0.4 Å, S at 2.3 Å", "on_the_relaxed_bare_face": "each element's outermost atom lies at a depth of 0.0 Å for N, 0.5 Å for Zr and 2.4 Å for S", "hse06_gap_eV": 1.43, "r2scan_rvv10_gap_without_spin_orbit_coupling_eV": 0.88, "spin_orbit_coupling_included": true, "bare_ionisation_energy_eV": 5.73, "bare_electron_affinity_eV": 4.3}, "film": {"formula": "LaRh", "space_group": "Cmcm", "lattice_lengths_A": [3.966, 11.513, 4.098], "face": "(001)", "cells_in_the_ending": 1, "outer_planes_before_relaxing": "LaRh, LaRh at 2.0 Å", "on_the_relaxed_bare_face": "each element's outermost atom lies at a depth of 0.0 Å for La and 0.1 Å for Rh", "note": "The lattice lengths are the unstrained crystal's, and the bare levels the strained film's.", "bare_work_function_eV": 3.23}, "fit": "4 cells of LaRh(001) on 8 of Zr₂N₂S(0001), with [1-10] along [1-100], in 90.4 Å² and 208 atoms; the film is strained by +4.1% and −4.9% in the plane and +1.3% along its normal", "values": {"electron_barrier_eV": -0.15, "hole_barrier_eV": 1.58, "work_of_separation_J_per_m2": 1.74, "shortest_distance_across_A": 2.04, "interface_dipole_eV": -0.93}, "standard_errors": {"electron_barrier_eV": 0.2, "hole_barrier_eV": 0.2, "interface_dipole_eV": 0.2}, "definitions": {"electron_barrier_eV": "The substrate's conduction edge less the Fermi level.", "hole_barrier_eV": "The Fermi level less the substrate's valence edge.", "work_of_separation_J_per_m2": "The energy to part the interface into two relaxed slabs, with the film still strained.", "shortest_distance_across_A": "The shortest distance between an atom of the substrate and one of the film.", "interface_dipole_eV": "How far joining raises the film's levels against the substrate's, from where a common vacuum level puts them.", "standard_errors": "Rough allowances for tied endings, a field in a slab, charge in r²SCAN's bands or a semimetal's gap on the k-mesh. They aren't statistical, and leave out the method's own error."}, "search": ["the learned potential PET-MAD, with D3's dispersion, relaxed 32 placings, and has a work of separation of 1.94 J/m² for this one", "Zr₂N₂S ends, before relaxing and in one cell of its face, in N, Zr at 0.4 Å, S at 2.3 Å", "LaRh ends, before relaxing and in one cell of its face, in LaRh, LaRh at 2.0 Å"], "other_endings": [], "bonding": "shortest distance across 2.04 Å (Rh–N, the film's atom first); contacts within 1.17 times their covalent radii and 0.7 Å of both atoms' shortest: Rh–N 4.4 per nm² at 2.04–2.17 Å, La–N 6.6 per nm² at 2.46–2.92 Å, Rh–Zr 2.2 per nm² at 2.69–2.70 Å, La–Zr 2.2 per nm² at 3.16–3.32 Å", "structure": {"cell_A": [[0.0, 6.256, 0.0], [-14.447, 0.0, 0.0], [0.0, 0.0, 50.4]], "symbols": "N Zr S Zr N N Zr S Zr N N Zr S Zr N N Zr S Zr N N Zr S Zr N N Zr S Zr N N Zr S Zr N N Zr S Zr N N Zr S Zr N N Zr S Zr N N Zr S Zr N N Zr S Zr N N Zr S Zr N N Zr S Zr N N Zr S Zr N N Zr S Zr N N Zr S Zr N N Zr S Zr N N Zr S Zr N N Zr S Zr N N Zr S Zr N N Zr S Zr N N Zr S Zr N N Zr S Zr N N Zr S Zr N N Zr S Zr N N Zr S Zr N N Zr S Zr N N Zr S Zr N N Zr S Zr N N Zr S Zr N N Zr S Zr N La Rh La Rh La Rh La Rh La Rh La Rh La Rh La Rh La Rh La Rh La Rh La Rh La Rh La Rh La Rh La Rh La Rh La Rh La Rh La Rh La Rh La Rh La Rh La Rh", "substrate_atoms": 160, "positions_from_the_learned_potential_A": [[-9.03, 1.05, 7.01], [-10.83, 2.09, 7.55], [-10.83, 0.0, 9.42], [-10.84, 2.09, 11.32], [-9.03, 1.04, 11.75], [-10.84, 2.09, 13.49], [-9.03, 1.04, 13.94], [-10.84, -0.0, 15.83], [-9.03, 1.04, 17.73], [-10.84, 2.09, 18.17], [-9.03, 1.04, 19.92], [-10.84, 2.09, 20.36], [-10.84, -0.0, 22.26], [-10.84, 2.09, 24.15], [-9.03, 1.04, 24.6], [-10.84, 2.09, 26.34], [-9.03, 1.05, 26.75], [-10.85, 0.09, 28.74], [-9.12, 1.09, 30.63], [-10.93, 2.3, 31.3], [-10.83, 4.18, 7.01], [-12.64, 5.22, 7.55], [-12.64, 3.13, 9.42], [-12.64, 5.21, 11.32], [-10.84, 4.17, 11.75], [-12.64, 5.21, 13.49], [-10.84, 4.17, 13.94], [-12.64, 3.13, 15.83], [-10.84, 4.17, 17.73], [-12.64, 5.21, 18.17], [-10.84, 4.17, 19.92], [-12.64, 5.21, 20.36], [-12.64, 3.13, 22.26], [-12.64, 5.21, 24.15], [-10.84, 4.17, 24.6], [-12.64, 5.22, 26.36], [-10.84, 4.17, 26.74], [-12.65, 3.07, 28.71], [-10.76, 4.23, 30.37], [-12.6, 5.11, 31.08], [-5.42, 1.05, 7.01], [-7.22, 2.09, 7.55], [-7.22, 0.0, 9.42], [-7.23, 2.09, 11.32], [-5.42, 1.04, 11.75], [-7.22, 2.09, 13.49], [-5.42, 1.04, 13.94], [-7.22, -0.0, 15.83], [-5.42, 1.04, 17.73], [-7.22, 2.09, 18.17], [-5.42, 1.04, 19.92], [-7.22, 2.09, 20.36], [-7.22, -0.0, 22.26], [-7.22, 2.09, 24.15], [-5.42, 1.04, 24.6], [-7.22, 2.09, 26.35], [-5.42, 1.04, 26.73], [-7.23, 0.01, 28.67], [-5.48, 1.14, 30.43], [-7.33, 2.1, 30.98], [-7.22, 4.18, 7.01], [-9.03, 5.22, 7.55], [-9.03, 3.13, 9.42], [-9.03, 5.21, 11.32], [-7.22, 4.17, 11.75], [-9.03, 5.21, 13.49], [-7.22, 4.17, 13.94], [-9.03, 3.13, 15.83], [-7.22, 4.17, 17.73], [-9.03, 5.21, 18.17], [-7.22, 4.17, 19.92], [-9.03, 5.21, 20.36], [-9.03, 3.13, 22.26], [-9.03, 5.21, 24.15], [-7.22, 4.17, 24.6], [-9.04, 5.22, 26.35], [-7.23, 4.19, 26.73], [-9.04, 3.1, 28.67], [-7.17, 4.19, 30.43], [-8.97, 5.17, 31.08], [-1.8, 1.05, 7.01], [-3.61, 2.09, 7.55], [-3.61, 0.0, 9.42], [-3.61, 2.09, 11.32], [-1.81, 1.04, 11.75], [-3.61, 2.09, 13.49], [-1.81, 1.04, 13.94], [-3.61, -0.0, 15.83], [-1.81, 1.04, 17.73], [-3.61, 2.09, 18.17], [-1.81, 1.04, 19.92], [-3.61, 2.09, 20.36], [-3.61, -0.0, 22.26], [-3.61, 2.09, 24.15], [-1.81, 1.04, 24.6], [-3.61, 2.08, 26.35], [-1.81, 1.04, 26.75], [-3.6, 6.23, 28.71], [-1.81, 0.91, 30.52], [-3.51, 1.95, 31.26], [-3.61, 4.18, 7.01], [-5.42, 5.22, 7.55], [-5.42, 3.13, 9.42], [-5.42, 5.21, 11.32], [-3.61, 4.17, 11.75], [-5.42, 5.21, 13.49], [-3.61, 4.17, 13.94], [-5.42, 3.13, 15.83], [-3.61, 4.17, 17.73], [-5.42, 5.21, 18.17], [-3.61, 4.17, 19.92], [-5.42, 5.21, 20.36], [-5.42, 3.13, 22.26], [-5.42, 5.21, 24.15], [-3.61, 4.17, 24.6], [-5.41, 5.21, 26.34], [-3.6, 4.17, 26.74], [-5.39, 3.15, 28.69], [-3.64, 4.14, 30.54], [-5.36, 5.38, 31.17], [-12.64, 1.05, 7.01], [-14.44, 2.09, 7.55], [-14.45, 0.0, 9.42], [-0.0, 2.09, 11.32], [-12.64, 1.04, 11.75], [0.0, 2.09, 13.49], [-12.64, 1.04, 13.94], [0.0, 0.0, 15.83], [-12.64, 1.04, 17.73], [0.0, 2.09, 18.17], [-12.64, 1.04, 19.92], [0.0, 2.09, 20.36], [0.0, 0.0, 22.26], [0.0, 2.09, 24.15], [-12.64, 1.04, 24.6], [-0.0, 2.08, 26.35], [-12.64, 1.05, 26.76], [-14.44, 6.25, 28.75], [-12.67, 1.03, 30.72], [-0.04, 2.13, 31.26], [-14.44, 4.18, 7.01], [-1.8, 5.22, 7.55], [-1.81, 3.13, 9.42], [-1.81, 5.21, 11.32], [0.0, 4.17, 11.75], [-1.81, 5.21, 13.49], [0.0, 4.17, 13.94], [-1.81, 3.13, 15.83], [0.0, 4.17, 17.73], [-1.81, 5.21, 18.17], [0.0, 4.17, 19.92], [-1.81, 5.21, 20.36], [-1.81, 3.13, 22.26], [-1.81, 5.21, 24.15], [0.0, 4.17, 24.6], [-1.79, 5.21, 26.35], [-14.44, 4.16, 26.75], [-1.82, 3.1, 28.72], [-14.44, 4.16, 30.49], [-1.88, 5.11, 31.2], [-9.34, 2.02, 43.39], [-10.75, 5.26, 43.23], [-8.45, 5.47, 41.36], [-7.37, 2.63, 41.37], [-9.34, 2.28, 39.31], [-10.36, 5.28, 39.27], [-8.47, 5.53, 37.27], [-7.47, 2.58, 37.24], [-9.41, 2.13, 35.09], [-10.52, 5.33, 35.0], [-8.29, 5.32, 33.43], [-7.16, 1.71, 32.99], [-12.95, 0.46, 43.39], [-14.37, 3.7, 43.23], [-12.07, 3.91, 41.36], [-10.98, 1.07, 41.37], [-12.95, 0.72, 39.31], [-13.97, 3.71, 39.27], [-12.0, 3.98, 37.21], [-11.07, 1.0, 37.13], [-13.08, 0.71, 35.04], [-14.08, 3.77, 35.2], [-12.23, 3.89, 33.25], [-10.89, 0.99, 32.99], [-2.12, 5.15, 43.39], [-3.53, 2.13, 43.23], [-1.23, 2.34, 41.36], [-0.14, 5.76, 41.37], [-2.12, 5.41, 39.31], [-3.14, 2.15, 39.27], [-1.09, 2.46, 37.34], [-0.01, 5.8, 37.3], [-2.05, 5.52, 35.46], [-3.16, 2.1, 35.43], [-1.65, 2.76, 33.25], [-0.88, 5.44, 33.06], [-5.73, 3.59, 43.39], [-7.14, 0.57, 43.23], [-4.84, 0.78, 41.36], [-3.76, 4.2, 41.37], [-5.73, 3.85, 39.31], [-6.75, 0.59, 39.27], [-4.79, 0.81, 37.39], [-3.72, 4.18, 37.31], [-5.7, 3.61, 35.29], [-6.74, 0.5, 35.43], [-4.59, 0.38, 33.35], [-5.46, 3.74, 32.56]], "relaxed_positions_A": [[-9.03, 1.05, 7.01], [-10.83, 2.09, 7.55], [-10.83, 0.0, 9.42], [-10.84, 2.09, 11.32], [-9.03, 1.04, 11.75], [-10.84, 2.09, 13.49], [-9.03, 1.04, 13.94], [-10.84, 0.0, 15.83], [-9.03, 1.04, 17.73], [-10.84, 2.09, 18.17], [-9.03, 1.04, 19.92], [-10.84, 2.09, 20.36], [-10.84, 0.0, 22.26], [-10.84, 2.09, 24.15], [-9.03, 1.04, 24.6], [-10.84, 2.09, 26.34], [-9.03, 1.05, 26.76], [-10.85, 0.08, 28.74], [-9.14, 1.1, 30.66], [-10.95, 2.28, 31.3], [-10.83, 4.18, 7.01], [-12.64, 5.22, 7.55], [-12.64, 3.13, 9.42], [-12.64, 5.21, 11.32], [-10.84, 4.17, 11.75], [-12.64, 5.21, 13.49], [-10.84, 4.17, 13.94], [-12.64, 3.13, 15.83], [-10.84, 4.17, 17.73], [-12.64, 5.21, 18.17], [-10.84, 4.17, 19.92], [-12.64, 5.21, 20.36], [-12.64, 3.13, 22.26], [-12.64, 5.21, 24.15], [-10.84, 4.17, 24.6], [-12.64, 5.21, 26.36], [-10.84, 4.16, 26.75], [-12.65, 3.08, 28.69], [-10.77, 4.21, 30.36], [-12.59, 5.1, 31.08], [-5.42, 1.05, 7.01], [-7.22, 2.09, 7.55], [-7.22, 0.0, 9.42], [-7.23, 2.09, 11.32], [-5.42, 1.04, 11.75], [-7.22, 2.09, 13.49], [-5.42, 1.04, 13.94], [-7.22, 0.0, 15.83], [-5.42, 1.04, 17.73], [-7.22, 2.09, 18.17], [-5.42, 1.04, 19.92], [-7.22, 2.09, 20.36], [-7.22, 0.0, 22.26], [-7.22, 2.09, 24.15], [-5.42, 1.04, 24.6], [-7.22, 2.09, 26.34], [-5.42, 1.04, 26.75], [-7.22, 0.03, 28.68], [-5.48, 1.17, 30.46], [-7.35, 2.12, 31.0], [-7.22, 4.18, 7.01], [-9.03, 5.22, 7.55], [-9.03, 3.13, 9.42], [-9.03, 5.21, 11.32], [-7.22, 4.17, 11.75], [-9.03, 5.21, 13.49], [-7.22, 4.17, 13.94], [-9.03, 3.13, 15.83], [-7.22, 4.17, 17.73], [-9.03, 5.21, 18.17], [-7.22, 4.17, 19.92], [-9.03, 5.21, 20.36], [-9.03, 3.13, 22.26], [-9.03, 5.21, 24.15], [-7.22, 4.17, 24.6], [-9.04, 5.22, 26.35], [-7.23, 4.18, 26.74], [-9.04, 3.11, 28.67], [-7.16, 4.23, 30.44], [-8.98, 5.16, 31.09], [-1.8, 1.05, 7.01], [-3.61, 2.09, 7.55], [-3.61, 0.0, 9.42], [-3.61, 2.09, 11.32], [-1.81, 1.04, 11.75], [-3.61, 2.09, 13.49], [-1.81, 1.04, 13.94], [-3.61, 0.0, 15.83], [-1.81, 1.04, 17.73], [-3.61, 2.09, 18.17], [-1.81, 1.04, 19.92], [-3.61, 2.09, 20.36], [-3.61, 0.0, 22.26], [-3.61, 2.09, 24.15], [-1.81, 1.04, 24.6], [-3.61, 2.08, 26.35], [-1.81, 1.04, 26.76], [-3.61, 6.25, 28.7], [-1.81, 0.91, 30.53], [-3.53, 1.97, 31.23], [-3.61, 4.18, 7.01], [-5.42, 5.22, 7.55], [-5.42, 3.13, 9.42], [-5.42, 5.21, 11.32], [-3.61, 4.17, 11.75], [-5.42, 5.21, 13.49], [-3.61, 4.17, 13.94], [-5.42, 3.13, 15.83], [-3.61, 4.17, 17.73], [-5.42, 5.21, 18.17], [-3.61, 4.17, 19.92], [-5.42, 5.21, 20.36], [-5.42, 3.13, 22.26], [-5.42, 5.21, 24.15], [-3.61, 4.17, 24.6], [-5.41, 5.21, 26.34], [-3.6, 4.17, 26.75], [-5.4, 3.16, 28.67], [-3.65, 4.15, 30.52], [-5.35, 5.38, 31.17], [-12.64, 1.05, 7.01], [-14.44, 2.09, 7.55], [-14.45, 0.0, 9.42], [-0.0, 2.09, 11.32], [-12.64, 1.04, 11.75], [0.0, 2.09, 13.49], [-12.64, 1.04, 13.94], [0.0, 0.0, 15.83], [-12.64, 1.04, 17.73], [0.0, 2.09, 18.17], [-12.64, 1.04, 19.92], [0.0, 2.09, 20.36], [0.0, 0.0, 22.26], [0.0, 2.09, 24.15], [-12.64, 1.04, 24.6], [-0.0, 2.08, 26.35], [-12.64, 1.05, 26.77], [-14.44, 6.26, 28.74], [-12.69, 1.01, 30.79], [-0.04, 2.15, 31.23], [-14.44, 4.18, 7.01], [-1.8, 5.22, 7.55], [-1.81, 3.13, 9.42], [-1.81, 5.21, 11.32], [0.0, 4.17, 11.75], [-1.81, 5.21, 13.49], [0.0, 4.17, 13.94], [-1.81, 3.13, 15.83], [0.0, 4.17, 17.73], [-1.81, 5.21, 18.17], [0.0, 4.17, 19.92], [-1.81, 5.21, 20.36], [-1.81, 3.13, 22.26], [-1.81, 5.21, 24.15], [0.0, 4.17, 24.6], [-1.8, 5.21, 26.35], [-14.44, 4.16, 26.76], [-1.81, 3.1, 28.7], [-14.44, 4.15, 30.48], [-1.87, 5.1, 31.2], [-9.37, 2.01, 43.53], [-10.78, 5.25, 43.36], [-8.48, 5.46, 41.5], [-7.39, 2.62, 41.5], [-9.36, 2.27, 39.44], [-10.38, 5.26, 39.41], [-8.48, 5.5, 37.39], [-7.42, 2.54, 37.32], [-9.41, 2.16, 35.24], [-10.52, 5.33, 35.13], [-8.35, 5.3, 33.46], [-7.22, 1.67, 32.98], [-12.98, 0.44, 43.53], [-14.39, 3.68, 43.36], [-12.09, 3.89, 41.5], [-11.0, 1.06, 41.5], [-12.97, 0.71, 39.44], [-13.99, 3.7, 39.41], [-12.05, 3.98, 37.33], [-11.08, 0.99, 37.26], [-13.04, 0.75, 35.15], [-14.1, 3.83, 35.18], [-12.22, 3.92, 33.26], [-10.81, 1.04, 33.01], [-2.14, 5.14, 43.53], [-3.55, 2.12, 43.36], [-1.25, 2.33, 41.5], [-0.17, 5.75, 41.5], [-2.14, 5.4, 39.44], [-3.16, 2.14, 39.41], [-1.13, 2.44, 37.43], [-0.05, 5.77, 37.36], [-2.07, 5.52, 35.51], [-3.21, 2.11, 35.44], [-1.6, 2.75, 33.29], [-0.85, 5.53, 32.99], [-5.75, 3.57, 43.53], [-7.17, 0.56, 43.36], [-4.87, 0.76, 41.5], [-3.78, 4.18, 41.5], [-5.75, 3.83, 39.44], [-6.77, 0.57, 39.41], [-4.81, 0.77, 37.48], [-3.73, 4.14, 37.38], [-5.75, 3.59, 35.33], [-6.77, 0.46, 35.47], [-4.61, 0.37, 33.4], [-5.46, 3.64, 32.45]], "largest_force_eV_per_A": 0.032}, "notes_on_the_results": {"warnings": ["The Fermi level has reached r²SCAN's own conduction band, whose carriers hold it back, so the barriers are less sure. The edges are read just behind the relaxed atoms.", "A negative barrier's size isn't reliable, since the edges were corrected after the charge had settled, and the k-mesh misses the band's extremum. It means that there is little or no barrier, and that the other is about the gap.", "The joined cell has rearranged, moving an atom of Rh in LaRh by 1.9 Å, and another search could end elsewhere."]}, "run_times": ["structure search with the learned potential PET-MAD and D3 (208 atoms): 619 s on 16 vCPUs (AMD EPYC).", "r²SCAN+rVV10 potentials and edges of a bulk crystal in our DFT code (10 atoms): 8 s on 16 vCPUs (AMD EPYC).", "HSE06 band edges of a bulk crystal in our DFT code (10 atoms): 9 s on 16 vCPUs (AMD EPYC).", "r²SCAN+rVV10 relaxation of a slab in our DFT code, 3 runs (48 to 208 atoms): 132 to 1,288 s each on 16 vCPUs (AMD EPYC).", "r²SCAN+rVV10 single point of a slab in our DFT code (208 atoms): 262 s on 60 vCPUs (Intel Xeon).", "r²SCAN+rVV10 single point of a slab in our DFT code, 2 runs (48 to 160 atoms): 56 to 192 s each on 16 vCPUs (AMD EPYC)."]}